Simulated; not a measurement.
{"material": "Fd-3m PrMg₂(110) on Cmc2₁ K₂Se₃(100)", "family": "metals on semiconductors and insulators", "design": {"substrate": "K2Se3", "film": "PrMg2", "fit": 1}, "method": "One abrupt interface between two stoichiometric slabs in vacuum, at 0 K, with the film strained to the substrate. Indices are on the axes of each space group's standard setting. Each crystal was relaxed beforehand in r²SCAN+rVV10 in VASP. The learned potential PET-MAD ranked its faces and endings, and with D3 chose the arrangement, and but for magnetic metals and some other magnets set the film's thinning and inner displacements and each slab's far face, which DFT holds as they are. r²SCAN+rVV10 in our DFT code (PAW, 480 eV, dipole correction) relaxed up to 6 Å on each side of the interface, and the same atoms of each slab alone, for up to three pairs of endings. The values are those of the pair with the highest work of separation less the cost of its two cuts, which is the potential's less what the bare slabs gain in DFT. Band edges are those of the unstrained bulk crystals in HSE06, plus any spin–orbit shift from r²SCAN in VASP, lined up by the atoms' potentials in each slab's middle, and followed to the interface along any field there.", "check_against_measurements": {"summary": "The barriers were compared with published measurements on 249 pairs, whatever face was measured and with a pair's two barriers related by its measured gap, and were 0.45 eV off for electrons and 0.53 for holes (root mean square), with the largest misses on wide gaps. Their differences between two substrates under one metal beat predicting none, though for electrons only narrowly without the gaps of over 5 eV, but those between two metals on one substrate didn't: they were 0.44 eV off against 0.38, though 70% of those measured at 0.2 eV or more had the right sign. The works were compared with those of 62 pairs, mostly from liquid drops on ceramics or glass and then raised by 28% (the median by which the solid metals' calculated surface energies exceed their liquids' measured surface tensions), and were 0.76 J/m² too high on average, most of all on nitrides, SiC and diamond, and their differences were worse than predicting none (1.04 against 0.54 J/m²). The dipole is unchecked. Where two metals' barriers were calculated to differ by 0.65 eV or more, the measured difference was typically a third of that, so a ranking of metals is the calculation's, and may not hold in real contacts. The 25 electron barriers that were calculated at 0.6 eV or less, with 1.5 eV or more for holes, were 0.5 eV too low on average. About a fifth of the library was added after this comparison: most of its magnets, ordered alloys and semimetals, every crystal of over 24 atoms, and those with Pr, Nd or a noble gas. Eleven electron barriers with those metals, seven of them Cr's, were then 0.77 eV off, or 0.43 without Cr on BN, which was 2.2 eV too low. Three more were stopped unfinished.", "properties": {"electron barrier": {"bar": "missed, with an error in a change of substrate of 0.63 eV, against a bar of 0.40 and 1.31 for predicting no change", "least_change_taken_as_resolved": "0.65 eV"}, "hole barrier": {"bar": "missed, with an error in a change of substrate of 0.80 eV, against a bar of 0.40 and 1.71 for predicting no change", "least_change_taken_as_resolved": "0.8 eV"}}, "failed": {"a barrier's change between two metals on one substrate": "an error of 0.44 eV, against a bar of 0.40 and 0.38 for predicting no change", "work of separation": "an error in a change of 1.04 J/m², against a bar of 0.45 and 0.54 for predicting no change"}}, "known_limit": "Against measurements of liquid metals on crystals with a gap, this method's works of separation did worse than predicting no change. They are those of ideal, clean faces, and can be many times the measured ones, above all on diamond, SiC and nitrides.", "warnings": ["The 4f electrons of Pr are held in the core, as for a trivalent atom, by pslibrary's PAW files with an added f projector that was set by agreement with VASP.", "Nothing tests how far the two crystals would react in time, or whether this interface could be grown. Other faces, endings or oxygen contents can give very different values."], "caution": "Some of these results are doubtful; see the notes after them.", "substrate": {"formula": "K2Se3", "space_group": "Cmc2_1", "lattice_lengths_A": [7.626, 10.361, 7.578], "face": "(100)", "cells_in_the_ending": 1, "outer_planes_before_relaxing": "Se₂, K₄Se₂ at 1.9 Å (the cut goes through a plane of Se₄, and leaves it partly filled, with Se₂)", "on_the_relaxed_bare_face": "each element's outermost atom lies at a depth of 0.0 Å for Se and 1.6 Å for K", "hse06_gap_eV": 1.48, "r2scan_rvv10_gap_without_spin_orbit_coupling_eV": 0.92, "spin_orbit_coupling_included": true, "bare_ionisation_energy_eV": 5.68, "bare_electron_affinity_eV": 4.19}, "film": {"formula": "PrMg2", "space_group": "Fd-3m", "lattice_lengths_A": [8.689, 8.689, 8.689], "face": "(110)", "cells_in_the_ending": 1, "outer_planes_before_relaxing": "Mg, Pr₂Mg₂ at 1.5 Å (the cut goes through a plane of Mg₂, and leaves it partly filled, with Mg)", "on_the_relaxed_bare_face": "each element's outermost atom lies at a depth of 0.0 Å for Mg and 1.5 Å for Pr", "note": "The lattice lengths are the unstrained crystal's, and the bare levels the strained film's.", "bare_work_function_eV": 3.59}, "fit": "3 cells of PrMg₂(110) on 2 of K₂Se₃(100), with [1-1-2] along [010], in 157.0 Å² and 192 atoms; the film is strained by +0.7% and −2.6% in the plane and +0.8% along its normal", "values": {"electron_barrier_eV": 0.99, "hole_barrier_eV": 0.5, "work_of_separation_J_per_m2": 2.5, "shortest_distance_across_A": 2.43, "interface_dipole_eV": -1.59}, "standard_errors": {}, "definitions": {"electron_barrier_eV": "The substrate's conduction edge less the Fermi level.", "hole_barrier_eV": "The Fermi level less the substrate's valence edge.", "work_of_separation_J_per_m2": "The energy to part the interface into two relaxed slabs, with the film still strained.", "shortest_distance_across_A": "The shortest distance between an atom of the substrate and one of the film.", "interface_dipole_eV": "How far joining raises the film's levels against the substrate's, from where a common vacuum level puts them."}, "search": ["the learned potential PET-MAD, with D3's dispersion, relaxed 32 placings of 3 pairs of endings, and has a work of separation of 2.33 J/m² for this one", "K₂Se₃ ends, before relaxing and in one cell of its face, in Se₂, K₄Se₂ at 1.9 Å (the cut goes through a plane of Se₄, and leaves it partly filled, with Se₂)", "PrMg₂ ends, before relaxing and in one cell of its face, in Mg, Pr₂Mg₂ at 1.5 Å (the cut goes through a plane of Mg₂, and leaves it partly filled, with Mg)", "the potential has no spin, and was given La in place of Pr"], "other_endings": [], "bonding": "shortest distance across 2.43 Å (Mg–Se, the film's atom first); contacts within 1.17 times their covalent radii and 0.7 Å of both atoms' shortest: Mg–Se 10.2 per nm² at 2.43–3.02 Å, Pr–Se 8.3 per nm² at 2.81–3.26 Å", "structure": {"cell_A": [[0.0, 10.361, 0.0], [-15.157, 0.0, 0.0], [0.0, 0.0, 50.4]], "symbols": "Se Se K K K K Se Se Se Se Se Se K K K K Se Se Se Se Se Se K K K K Se Se Se Se Se Se K K K K Se Se Se Se Se Se K K K K Se Se Se Se Se Se K K K K Se Se Se Se Se Se K K K K Se Se Se Se Se Se K K K K Se Se Se Se Se Se K K K K Se Se Se Se Se Se K K K K Se Se Se Se Se Se K K K K Se Se Se Se Se Se K K K K Se Se Se Se Mg Pr Pr Mg Mg Mg Mg Pr Pr Mg Mg Mg Mg Pr Pr Mg Mg Mg Mg Pr Pr Mg Mg Mg Mg Pr Pr Mg Mg Mg Mg Pr Pr Mg Mg Mg Mg Pr Pr Mg Mg Mg Mg Pr Pr Mg Mg Mg Mg Pr Pr Mg Mg Mg Mg Pr Pr Mg Mg Mg Mg Pr Pr Mg Mg Mg Mg Pr Pr Mg Mg Mg", "substrate_atoms": 120, "positions_from_the_learned_potential_A": [[-0.87, 8.29, 7.36], [-4.65, 2.08, 7.36], [-3.68, 4.42, 9.37], [-7.46, 5.94, 9.37], [-1.88, 0.88, 8.94], [-5.68, 9.48, 8.94], [-6.15, 2.34, 9.15], [-2.36, 8.02, 9.16], [-4.9, 1.67, 11.08], [-1.1, 8.69, 11.08], [-1.11, 3.44, 11.11], [-4.89, 6.92, 11.12], [-3.77, 9.5, 13.0], [-7.56, 0.86, 13.0], [-2.11, 6.21, 13.0], [-5.9, 4.15, 13.0], [-6.33, 7.36, 13.0], [-2.54, 3.0, 13.0], [-4.92, 6.83, 14.86], [-1.13, 3.53, 14.86], [-1.13, 8.71, 14.94], [-4.92, 1.65, 14.94], [-3.77, 4.32, 16.81], [-7.56, 6.04, 16.81], [-2.11, 1.03, 16.81], [-5.9, 9.33, 16.81], [-6.33, 2.18, 16.81], [-2.54, 8.18, 16.81], [-4.92, 1.65, 18.68], [-1.13, 8.71, 18.68], [-1.13, 3.53, 18.76], [-4.92, 6.83, 18.76], [-3.77, 9.5, 20.62], [-7.56, 0.86, 20.62], [-2.11, 6.21, 20.62], [-5.9, 4.15, 20.62], [-6.33, 7.36, 20.62], [-2.54, 3.0, 20.62], [-4.92, 6.83, 22.49], [-1.13, 3.53, 22.49], [-1.13, 8.71, 22.57], [-4.92, 1.65, 22.57], [-3.77, 4.32, 24.44], [-7.56, 6.04, 24.44], [-2.11, 1.03, 24.44], [-5.9, 9.33, 24.44], [-6.33, 2.18, 24.44], [-2.54, 8.18, 24.44], [-4.95, 1.53, 26.28], [-1.03, 8.72, 26.24], [-1.29, 3.32, 26.61], [-4.76, 6.76, 26.75], [-3.71, 9.46, 28.03], [-7.91, 1.28, 27.47], [-1.82, 6.12, 27.94], [-5.61, 4.05, 27.99], [-6.01, 8.64, 30.26], [-2.63, 2.53, 28.49], [-2.22, 8.61, 31.26], [-14.42, 4.07, 30.41], [-8.45, 8.29, 7.36], [-12.23, 2.08, 7.36], [-11.26, 4.42, 9.37], [-15.04, 5.94, 9.37], [-9.46, 0.88, 8.94], [-13.26, 9.48, 8.94], [-13.73, 2.34, 9.15], [-9.93, 8.02, 9.16], [-12.48, 1.67, 11.08], [-8.68, 8.69, 11.08], [-8.69, 3.44, 11.11], [-12.47, 6.92, 11.12], [-11.35, 9.5, 13.0], [-15.14, 0.86, 13.0], [-9.69, 6.21, 13.0], [-13.48, 4.15, 13.0], [-13.91, 7.36, 13.0], [-10.12, 3.0, 13.0], [-12.5, 6.83, 14.86], [-8.71, 3.53, 14.86], [-8.71, 8.71, 14.94], [-12.5, 1.65, 14.94], [-11.35, 4.32, 16.81], [-15.14, 6.04, 16.81], [-9.69, 1.03, 16.81], [-13.48, 9.33, 16.81], [-13.91, 2.18, 16.81], [-10.12, 8.18, 16.81], [-12.5, 1.65, 18.68], [-8.71, 8.71, 18.68], [-8.71, 3.53, 18.76], [-12.5, 6.83, 18.76], [-11.35, 9.5, 20.62], [-15.14, 0.86, 20.62], [-9.69, 6.21, 20.62], [-13.48, 4.15, 20.62], [-13.91, 7.36, 20.62], [-10.12, 3.0, 20.62], [-12.5, 6.83, 22.49], [-8.71, 3.53, 22.49], [-8.71, 8.71, 22.57], [-12.5, 1.65, 22.57], [-11.35, 4.32, 24.44], [-15.14, 6.04, 24.44], [-9.69, 1.03, 24.44], [-13.48, 9.33, 24.44], [-13.91, 2.18, 24.44], [-10.12, 8.18, 24.44], [-12.49, 1.6, 26.3], [-8.69, 8.83, 26.23], [-8.87, 4.04, 26.62], [-13.01, 6.89, 28.01], [-11.24, 9.49, 27.95], [-15.05, 0.94, 28.15], [-7.7, 6.58, 28.21], [-11.5, 3.87, 28.39], [-14.66, 8.01, 29.52], [-9.93, 1.2, 30.05], [-9.79, 7.7, 30.41], [-6.93, 4.88, 31.24], [-2.53, 9.02, 43.04], [-14.46, 4.53, 41.5], [-10.63, 4.61, 41.59], [-12.56, 9.74, 41.6], [-15.11, 8.05, 41.57], [-12.54, 7.11, 40.13], [-2.47, 8.89, 40.04], [-14.45, 9.69, 38.51], [-0.51, 6.27, 38.56], [-12.54, 4.55, 38.51], [-10.02, 6.26, 38.51], [-2.43, 8.85, 36.96], [-12.54, 7.12, 36.96], [-14.46, 4.5, 35.53], [-10.67, 4.55, 35.34], [-12.55, 9.68, 35.4], [-15.08, 7.96, 35.37], [-12.63, 7.09, 33.8], [-2.5, 8.81, 33.93], [-14.55, 9.52, 32.22], [-0.42, 6.26, 32.06], [-12.52, 4.41, 32.36], [-10.12, 6.2, 32.5], [-12.36, 7.0, 30.52], [-12.63, 2.11, 43.04], [-9.41, 7.98, 41.5], [-5.58, 8.06, 41.59], [-7.51, 2.83, 41.6], [-10.05, 1.14, 41.57], [-7.48, 0.2, 40.13], [-12.57, 1.99, 40.04], [-9.4, 2.78, 38.51], [-10.61, 9.72, 38.56], [-7.49, 8.0, 38.51], [-4.97, 9.71, 38.51], [-12.54, 1.94, 36.96], [-7.49, 0.22, 36.96], [-9.38, 7.94, 35.43], [-5.59, 8.01, 35.43], [-7.46, 2.83, 35.42], [-9.99, 1.09, 35.41], [-7.53, 0.22, 33.85], [-12.5, 1.9, 33.91], [-9.09, 2.95, 32.17], [-10.65, 9.74, 32.36], [-7.62, 7.9, 32.24], [-4.96, 9.75, 32.41], [-7.57, 0.29, 30.88], [-7.58, 5.56, 43.04], [-4.36, 1.07, 41.5], [-0.53, 1.15, 41.59], [-2.45, 6.29, 41.6], [-5.0, 4.59, 41.57], [-2.43, 3.66, 40.13], [-7.52, 5.44, 40.04], [-4.35, 6.24, 38.51], [-5.56, 2.82, 38.56], [-2.44, 1.09, 38.51], [-15.07, 2.81, 38.51], [-7.48, 5.4, 36.96], [-2.44, 3.67, 36.96], [-4.36, 1.1, 35.24], [-0.51, 1.12, 35.37], [-2.43, 6.26, 35.37], [-4.91, 4.58, 35.41], [-2.35, 3.76, 33.76], [-7.42, 5.46, 33.9], [-4.41, 6.48, 31.8], [-5.37, 2.76, 32.62], [-2.4, 0.99, 32.32], [-14.98, 2.58, 32.47], [-2.09, 3.67, 30.67]], "relaxed_positions_A": [[-0.87, 8.29, 7.36], [-4.65, 2.08, 7.36], [-3.68, 4.42, 9.37], [-7.46, 5.94, 9.37], [-1.88, 0.88, 8.94], [-5.68, 9.48, 8.94], [-6.15, 2.34, 9.15], [-2.36, 8.02, 9.16], [-4.9, 1.67, 11.08], [-1.1, 8.69, 11.08], [-1.11, 3.44, 11.11], [-4.89, 6.92, 11.12], [-3.77, 9.5, 13.0], [-7.56, 0.86, 13.0], [-2.11, 6.21, 13.0], [-5.9, 4.15, 13.0], [-6.33, 7.36, 13.0], [-2.54, 3.0, 13.0], [-4.92, 6.83, 14.86], [-1.13, 3.53, 14.86], [-1.13, 8.71, 14.94], [-4.92, 1.65, 14.94], [-3.77, 4.32, 16.81], [-7.56, 6.04, 16.81], [-2.11, 1.03, 16.81], [-5.9, 9.33, 16.81], [-6.33, 2.18, 16.81], [-2.54, 8.18, 16.81], [-4.92, 1.65, 18.68], [-1.13, 8.71, 18.68], [-1.13, 3.53, 18.76], [-4.92, 6.83, 18.76], [-3.77, 9.5, 20.62], [-7.56, 0.86, 20.62], [-2.11, 6.21, 20.62], [-5.9, 4.15, 20.62], [-6.33, 7.36, 20.62], [-2.54, 3.0, 20.62], [-4.92, 6.83, 22.49], [-1.13, 3.53, 22.49], [-1.13, 8.71, 22.57], [-4.92, 1.65, 22.57], [-3.77, 4.32, 24.44], [-7.56, 6.04, 24.44], [-2.11, 1.03, 24.44], [-5.9, 9.33, 24.44], [-6.33, 2.18, 24.44], [-2.54, 8.18, 24.44], [-4.88, 1.53, 26.23], [-1.09, 8.88, 26.25], [-1.38, 3.24, 26.85], [-4.76, 6.75, 26.75], [-3.8, 9.46, 28.06], [-7.74, 1.05, 27.54], [-1.69, 6.23, 27.82], [-5.55, 4.01, 27.98], [-6.21, 8.6, 30.3], [-2.63, 2.4, 28.75], [-2.37, 8.73, 31.31], [-14.28, 4.54, 30.34], [-8.45, 8.29, 7.36], [-12.23, 2.08, 7.36], [-11.26, 4.42, 9.37], [-15.04, 5.94, 9.37], [-9.46, 0.88, 8.94], [-13.26, 9.48, 8.94], [-13.73, 2.34, 9.15], [-9.93, 8.02, 9.16], [-12.48, 1.67, 11.08], [-8.68, 8.69, 11.08], [-8.69, 3.44, 11.11], [-12.47, 6.92, 11.12], [-11.35, 9.5, 13.0], [-15.14, 0.86, 13.0], [-9.69, 6.21, 13.0], [-13.48, 4.15, 13.0], [-13.91, 7.36, 13.0], [-10.12, 3.0, 13.0], [-12.5, 6.83, 14.86], [-8.71, 3.53, 14.86], [-8.71, 8.71, 14.94], [-12.5, 1.65, 14.94], [-11.35, 4.32, 16.81], [-15.14, 6.04, 16.81], [-9.69, 1.03, 16.81], [-13.48, 9.33, 16.81], [-13.91, 2.18, 16.81], [-10.12, 8.18, 16.81], [-12.5, 1.65, 18.68], [-8.71, 8.71, 18.68], [-8.71, 3.53, 18.76], [-12.5, 6.83, 18.76], [-11.35, 9.5, 20.62], [-15.14, 0.86, 20.62], [-9.69, 6.21, 20.62], [-13.48, 4.15, 20.62], [-13.91, 7.36, 20.62], [-10.12, 3.0, 20.62], [-12.5, 6.83, 22.49], [-8.71, 3.53, 22.49], [-8.71, 8.71, 22.57], [-12.5, 1.65, 22.57], [-11.35, 4.32, 24.44], [-15.14, 6.04, 24.44], [-9.69, 1.03, 24.44], [-13.48, 9.33, 24.44], [-13.91, 2.18, 24.44], [-10.12, 8.18, 24.44], [-12.49, 1.55, 26.27], [-8.64, 8.74, 26.22], [-8.57, 3.78, 26.51], [-12.89, 6.44, 26.71], [-11.41, 9.17, 27.64], [-14.99, 0.85, 28.22], [-7.84, 6.46, 28.22], [-11.23, 3.85, 28.13], [-13.81, 8.72, 30.32], [-9.95, 1.0, 30.01], [-10.62, 6.84, 30.13], [-7.14, 4.9, 31.26], [-2.59, 9.09, 43.02], [-14.53, 4.6, 41.48], [-10.7, 4.68, 41.56], [-12.62, 9.82, 41.58], [-15.17, 8.12, 41.55], [-12.6, 7.19, 40.11], [-2.53, 8.97, 40.01], [-14.52, 9.77, 38.49], [-0.57, 6.35, 38.53], [-12.61, 4.62, 38.49], [-10.09, 6.34, 38.48], [-2.5, 8.93, 36.94], [-12.61, 7.2, 36.94], [-14.54, 4.65, 35.49], [-10.74, 4.57, 35.32], [-12.6, 9.79, 35.34], [-15.17, 8.08, 35.43], [-12.69, 7.16, 33.97], [-2.62, 8.93, 33.94], [-14.81, 9.92, 32.66], [-0.47, 6.53, 32.09], [-12.52, 4.58, 32.34], [-10.04, 6.21, 32.5], [-13.03, 6.56, 29.13], [-12.7, 2.19, 43.02], [-9.47, 8.06, 41.48], [-5.65, 8.14, 41.56], [-7.57, 2.91, 41.58], [-10.12, 1.22, 41.55], [-7.55, 0.28, 40.11], [-12.64, 2.06, 40.01], [-9.47, 2.86, 38.49], [-10.68, 9.8, 38.53], [-7.55, 8.08, 38.49], [-5.03, 9.79, 38.48], [-12.6, 2.02, 36.94], [-7.55, 0.29, 36.94], [-9.45, 8.05, 35.29], [-5.63, 8.02, 35.45], [-7.56, 2.88, 35.43], [-10.09, 1.15, 35.32], [-7.59, 0.3, 33.9], [-12.56, 1.97, 33.79], [-9.28, 2.89, 32.15], [-11.12, 9.32, 31.71], [-7.62, 8.0, 32.43], [-5.0, 9.83, 32.31], [-7.63, 0.31, 30.97], [-7.65, 5.64, 43.02], [-4.42, 1.15, 41.48], [-0.59, 1.23, 41.56], [-2.52, 6.36, 41.58], [-5.07, 4.67, 41.55], [-2.5, 3.73, 40.11], [-7.58, 5.52, 40.01], [-4.41, 6.31, 38.49], [-5.62, 2.9, 38.53], [-2.5, 1.17, 38.49], [-15.14, 2.88, 38.48], [-7.55, 5.47, 36.94], [-2.5, 3.75, 36.94], [-4.42, 1.09, 35.33], [-0.61, 1.33, 35.31], [-2.5, 6.35, 35.38], [-5.0, 4.6, 35.41], [-2.49, 3.92, 33.72], [-7.48, 5.46, 33.91], [-4.54, 6.55, 31.92], [-5.58, 2.83, 32.61], [-2.56, 1.18, 32.23], [-15.09, 2.95, 32.35], [-2.51, 3.95, 30.71]], "largest_force_eV_per_A": 0.052}, "notes_on_the_results": {"warnings": ["K₂Se₃'s bare levels, and so the dipole, are those of its partly filled plane, and may be far from a real surface's. So may the line-up, where the crystals hardly bond.", "The joined cell has rearranged, moving an atom of Se in K₂Se₃ by 3.4 Å and an atom of Mg in PrMg₂ by 1.8 Å, and another search could end elsewhere.", "The crystals have begun to react or mix, and the values include that. These atoms have lost at least half of their shortest bonds to their own crystal, and are bonded to the other: 9 Se of K₂Se₃ (from Se to Mg) and 1 Mg of PrMg₂ (from Mg to Se)."]}, "run_times": ["structure search with the learned potential PET-MAD and D3 (192 atoms): 700 s on 16 vCPUs (AMD EPYC).", "r²SCAN+rVV10 potentials and edges of a bulk crystal in our DFT code (10 atoms): 14 s on 16 vCPUs (AMD EPYC).", "HSE06 band edges of a bulk crystal in our DFT code (10 atoms): 18 s on 16 vCPUs (AMD EPYC).", "r²SCAN+rVV10 relaxation of a slab in our DFT code, 3 runs (72 to 192 atoms): 173 to 3,222 s each on 16 vCPUs (Intel Xeon).", "r²SCAN+rVV10 single point of a slab in our DFT code, 3 runs (72 to 192 atoms): 191 to 699 s each on 16 vCPUs (Intel Xeon)."]}